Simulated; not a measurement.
{"material": "Fm-3m Au(111) on Pnma GdAlO₃(110)", "family": "metals on semiconductors and insulators", "design": {"substrate": "GdAlO3", "film": "Au", "fit": 1}, "method": "One abrupt interface between two stoichiometric slabs in vacuum, at 0 K, with the film strained to the substrate. Indices are on the axes of each space group's standard setting. Each crystal was relaxed beforehand in r²SCAN+rVV10 in VASP. The learned potential PET-MAD ranked its faces and endings, and with D3 chose the arrangement, and but for magnetic metals and some other magnets set the film's thinning and inner displacements and each slab's far face, which DFT holds as they are. r²SCAN+rVV10 in our DFT code (PAW, 480 eV, dipole correction) relaxed up to 6 Å on each side of the interface, and the same atoms of each slab alone, for up to three pairs of endings. The values are those of the pair with the highest work of separation less the cost of its two cuts, which is the potential's less what the bare slabs gain in DFT. Band edges are those of the unstrained bulk crystals in HSE06, plus any spin–orbit shift from r²SCAN in VASP, lined up by the atoms' potentials in each slab's middle, and followed to the interface along any field there.", "check_against_measurements": {"summary": "The barriers were compared with published measurements on 249 pairs, whatever face was measured and with a pair's two barriers related by its measured gap, and were 0.45 eV off for electrons and 0.53 for holes (root mean square), with the largest misses on wide gaps. Their differences between two substrates under one metal beat predicting none, though for electrons only narrowly without the gaps of over 5 eV, but those between two metals on one substrate didn't: they were 0.44 eV off against 0.38, though 70% of those measured at 0.2 eV or more had the right sign. The works were compared with those of 62 pairs, mostly from liquid drops on ceramics or glass and then raised by 28% (the median by which the solid metals' calculated surface energies exceed their liquids' measured surface tensions), and were 0.76 J/m² too high on average, most of all on nitrides, SiC and diamond, and their differences were worse than predicting none (1.04 against 0.54 J/m²). The dipole is unchecked. Where two metals' barriers were calculated to differ by 0.65 eV or more, the measured difference was typically a third of that, so a ranking of metals is the calculation's, and may not hold in real contacts. The 25 electron barriers that were calculated at 0.6 eV or less, with 1.5 eV or more for holes, were 0.5 eV too low on average. About a fifth of the library was added after this comparison: most of its magnets, ordered alloys and semimetals, every crystal of over 24 atoms, and those with Pr, Nd or a noble gas. Eleven electron barriers with those metals, seven of them Cr's, were then 0.77 eV off, or 0.43 without Cr on BN, which was 2.2 eV too low. Three more were stopped unfinished.", "properties": {"electron barrier": {"bar": "missed, with an error in a change of substrate of 0.63 eV, against a bar of 0.40 and 1.31 for predicting no change", "least_change_taken_as_resolved": "0.65 eV"}, "hole barrier": {"bar": "missed, with an error in a change of substrate of 0.80 eV, against a bar of 0.40 and 1.71 for predicting no change", "least_change_taken_as_resolved": "0.8 eV"}}, "failed": {"a barrier's change between two metals on one substrate": "an error of 0.44 eV, against a bar of 0.40 and 0.38 for predicting no change", "work of separation": "an error in a change of 1.04 J/m², against a bar of 0.45 and 0.54 for predicting no change"}}, "warnings": ["The 4f electrons of Gd are held in the core, as for a trivalent atom, by pslibrary's PAW files with an added f projector that was set by agreement with VASP.", "Nothing tests how far the two crystals would react in time, or whether this interface could be grown. Other faces, endings or oxygen contents can give very different values."], "caution": "Some of these results are doubtful; see the notes after them.", "substrate": {"formula": "GdAlO3", "space_group": "Pnma", "lattice_lengths_A": [5.278, 7.403, 5.214], "face": "(110)", "cells_in_the_ending": 1, "outer_planes_before_relaxing": "GdO₂, O at 0.4 Å, Al₂ at 1.1 Å, GdO₂ at 2.0 Å (the cut goes through a plane of Gd₂O₅, and leaves it partly filled, with GdO₂)", "on_the_relaxed_bare_face": "each element's outermost atom lies at a depth of 0.0 Å for O, 0.1 Å for Gd and 1.0 Å for Al", "hse06_gap_eV": 6.84, "r2scan_rvv10_gap_without_spin_orbit_coupling_eV": 5.81, "spin_orbit_coupling_included": true, "bare_ionisation_energy_eV": 7.55, "bare_electron_affinity_eV": 0.71}, "film": {"formula": "Au", "space_group": "Fm-3m", "lattice_lengths_A": [4.112, 4.112, 4.112], "face": "(111)", "cells_in_the_ending": 1, "outer_planes_before_relaxing": "Au, Au at 2.4 Å", "note": "The lattice lengths are the unstrained crystal's, and the bare levels the strained film's.", "bare_work_function_eV": 5.24}, "fit": "13 cells of Au(111) on 2 of GdAlO₃(110), with [13-4] along [001], in 94.8 Å² and 245 atoms; the film is strained by +0.1% and −0.5% in the plane and +0.3% along its normal", "values": {"electron_barrier_eV": 3.39, "hole_barrier_eV": 3.44, "work_of_separation_J_per_m2": 0.68, "shortest_distance_across_A": 2.36, "interface_dipole_eV": 1.13}, "standard_errors": {"work_of_separation_J_per_m2": 0.01, "electron_barrier_eV": 0.11, "hole_barrier_eV": 0.11, "interface_dipole_eV": 0.05, "shortest_distance_across_A": 0.02}, "definitions": {"electron_barrier_eV": "The substrate's conduction edge less the Fermi level.", "hole_barrier_eV": "The Fermi level less the substrate's valence edge.", "work_of_separation_J_per_m2": "The energy to part the interface into two relaxed slabs, with the film still strained.", "shortest_distance_across_A": "The shortest distance between an atom of the substrate and one of the film.", "interface_dipole_eV": "How far joining raises the film's levels against the substrate's, from where a common vacuum level puts them.", "standard_errors": "Rough allowances for tied endings, a field in a slab, charge in r²SCAN's bands or a semimetal's gap on the k-mesh. They aren't statistical, and leave out the method's own error."}, "search": ["the learned potential PET-MAD, with D3's dispersion, relaxed 64 placings of 2 pairs of endings, and has a work of separation of 0.66 J/m² for this one", "GdAlO₃ ends, before relaxing and in one cell of its face, in GdO₂, O at 0.4 Å, Al₂ at 1.1 Å, GdO₂ at 2.0 Å (the cut goes through a plane of Gd₂O₅, and leaves it partly filled, with GdO₂)", "the potential has no spin, and was given Y in place of Gd"], "other_endings": ["in the same DFT with GdAlO₃ ending in GdO₂, O at 0.5 Å, Al₂ at 1.2 Å, GdO₂ at 2.1 Å (the cut goes through a plane of Gd₂O₄, and leaves it partly filled, with GdO₂), which ranks 0.02 J/m² behind: electron barrier 3.62 eV, hole barrier 3.21 eV, dipole +1.03 eV and work of separation 0.71 J/m², with a bare ionisation energy of 7.42 eV for GdAlO₃ and Au–O nearest across (its joined cell's furthest atom, of O, moved 1.07 Å)", "another pair of endings ties with the first, in this ranking or in the potential's alone, so its values could have come first"], "bonding": "shortest distance across 2.36 Å (Au–O, the film's atom first); contacts within 1.17 times their covalent radii and 0.7 Å of both atoms' shortest: Au–O 1.1 per nm² at 2.36 Å, Au–Gd 5.3 per nm² at 2.90–3.37 Å", "structure": {"cell_A": [[-10.429, 0.0, 0.0], [-5.214, -9.092, 0.0], [0.0, 0.0, 44.8]], "symbols": "O O Gd O Al Al O Gd O O O O Gd O Al Al O Gd O O O O Gd O Al Al O Gd O O O O Gd O Al Al O Gd O O O O Gd O Al Al O Gd O O O O Gd O Al Al O Gd O O O O Gd O Al Al O Gd O O O O Gd O Al Al O Gd O O O O Gd O Al Al O Gd O O O O Gd O Al Al O Gd O O O O Gd O Al Al O Gd O O O O Gd O Al Al O Gd O O O O Gd O Al Al O Gd O O O O Gd O Al Al O Gd O O O O Gd O Al Al O Gd O O O O Gd O Al Al O Gd O O O O Gd O Al Al O Gd O O O O Gd O Al Al O Gd O O Au Au Au Au Au Au Au Au Au Au Au Au Au Au Au Au Au Au Au Au Au Au Au Au Au Au Au Au Au Au Au Au Au Au Au Au Au Au Au Au Au Au Au Au Au Au Au Au Au Au Au Au Au Au Au Au Au Au Au Au Au Au Au Au Au", "substrate_atoms": 180, "positions_from_the_learned_potential_A": [[-8.27, -2.66, 6.81], [-6.08, -0.89, 7.03], [-5.16, -2.86, 7.03], [-6.2, -4.9, 7.04], [-10.38, -5.79, 8.12], [-7.61, -1.44, 7.9], [-9.06, -6.9, 8.38], [-10.44, -8.82, 8.71], [-9.81, -4.28, 8.89], [-6.66, -2.56, 8.99], [-9.31, -1.66, 8.98], [-7.45, -9.02, 9.02], [-7.63, -4.53, 8.92], [-6.35, -6.54, 9.23], [-7.9, -7.43, 9.91], [-10.37, -2.88, 10.05], [-9.38, -8.32, 10.71], [-7.89, -1.22, 10.9], [-8.29, -5.84, 10.87], [-6.26, -4.09, 11.04], [-8.91, -3.22, 11.14], [-5.66, -1.46, 11.18], [-5.29, -6.11, 11.31], [-6.76, -8.05, 11.41], [-10.45, -8.99, 12.13], [-7.82, -4.42, 12.08], [-8.94, -0.8, 12.88], [-10.38, -2.81, 13.03], [-10.03, -7.44, 13.14], [-6.7, -5.57, 13.19], [-9.31, -4.86, 13.22], [-7.42, -2.99, 13.27], [-7.77, -7.61, 13.38], [-6.33, -0.53, 13.53], [-7.82, -1.43, 14.28], [-10.43, -5.98, 14.28], [-9.31, -2.33, 15.03], [-7.87, -4.35, 15.18], [-8.22, -8.97, 15.29], [-6.33, -7.1, 15.33], [-8.94, -6.39, 15.37], [-5.61, -4.52, 15.42], [-5.26, -0.05, 15.53], [-6.7, -2.06, 15.68], [-10.43, -2.96, 16.43], [-7.82, -7.51, 16.43], [-8.94, -3.86, 17.17], [-10.38, -5.88, 17.33], [-10.03, -1.41, 17.44], [-6.7, -8.63, 17.48], [-9.31, -7.92, 17.52], [-7.42, -6.05, 17.57], [-7.77, -1.58, 17.68], [-6.33, -3.6, 17.83], [-7.82, -4.5, 18.58], [-10.43, -9.04, 18.58], [-9.31, -5.4, 19.32], [-7.87, -7.41, 19.48], [-8.22, -2.94, 19.58], [-6.33, -1.07, 19.63], [-8.94, -0.36, 19.67], [-5.61, -7.58, 19.72], [-5.26, -3.11, 19.83], [-6.7, -5.13, 19.98], [-10.41, -6.03, 20.72], [-7.83, -1.51, 20.78], [-8.88, -6.95, 21.44], [-10.38, -8.91, 21.55], [-10.01, -4.47, 21.67], [-6.72, -2.71, 21.71], [-9.41, -1.84, 21.8], [-7.37, -0.09, 21.99], [-7.77, -4.69, 21.92], [-6.27, -6.69, 22.13], [-7.76, -7.56, 22.91], [-10.5, -3.04, 22.82], [-9.3, -8.44, 23.6], [-7.97, -1.4, 24.03], [-8.19, -5.99, 23.81], [-6.33, -4.28, 23.87], [-8.98, -3.36, 23.82], [-5.78, -1.62, 23.97], [-5.24, -6.24, 24.15], [-6.61, -8.14, 24.43], [-5.2, -0.13, 24.77], [-7.99, -4.45, 24.89], [-9.38, -0.98, 25.81], [-10.44, -3.07, 25.9], [-9.47, -5.02, 25.79], [-7.4, -3.06, 25.87], [-3.06, -2.66, 6.81], [-0.86, -0.89, 7.03], [-10.37, -2.86, 7.03], [-11.41, -4.9, 7.04], [-5.17, -5.79, 8.12], [-2.4, -1.44, 7.9], [-14.28, -6.9, 8.38], [-5.22, -8.82, 8.71], [-4.59, -4.28, 8.89], [-11.87, -2.56, 8.99], [-4.1, -1.66, 8.98], [-12.66, -9.02, 9.02], [-12.84, -4.53, 8.92], [-11.56, -6.54, 9.23], [-13.11, -7.43, 9.91], [-5.15, -2.88, 10.05], [-14.59, -8.32, 10.71], [-2.68, -1.22, 10.9], [-13.5, -5.84, 10.87], [-11.48, -4.09, 11.04], [-3.69, -3.22, 11.14], [-10.87, -1.46, 11.18], [-10.5, -6.11, 11.31], [-11.98, -8.05, 11.41], [-5.24, -8.99, 12.13], [-2.61, -4.42, 12.08], [-3.73, -0.8, 12.88], [-5.16, -2.81, 13.03], [-4.82, -7.44, 13.14], [-11.92, -5.57, 13.19], [-4.1, -4.86, 13.22], [-2.21, -2.99, 13.27], [-12.99, -7.61, 13.38], [-1.12, -0.53, 13.53], [-2.61, -1.43, 14.28], [-5.21, -5.98, 14.28], [-4.1, -2.33, 15.03], [-2.66, -4.35, 15.18], [-13.43, -8.97, 15.29], [-11.55, -7.1, 15.33], [-3.73, -6.39, 15.37], [-10.83, -4.52, 15.42], [-0.05, -0.05, 15.53], [-1.49, -2.06, 15.68], [-5.21, -2.96, 16.43], [-13.04, -7.51, 16.43], [-3.73, -3.86, 17.17], [-5.16, -5.88, 17.33], [-4.82, -1.41, 17.44], [-11.92, -8.63, 17.48], [-14.53, -7.92, 17.52], [-12.64, -6.05, 17.57], [-2.56, -1.58, 17.68], [-11.55, -3.6, 17.83], [-2.61, -4.5, 18.58], [-5.21, -9.04, 18.58], [-4.1, -5.4, 19.32], [-13.09, -7.41, 19.48], [-3.0, -2.94, 19.58], [-1.12, -1.07, 19.63], [-3.73, -0.36, 19.67], [-10.83, -7.58, 19.72], [-10.48, -3.11, 19.83], [-11.92, -5.13, 19.98], [-5.19, -6.02, 20.72], [-2.61, -1.5, 20.74], [-14.09, -6.97, 21.45], [-5.13, -8.91, 21.55], [-4.76, -4.47, 21.68], [-1.55, -2.69, 21.75], [-4.16, -1.83, 21.82], [-2.15, -0.06, 21.94], [-12.96, -4.72, 21.96], [-11.48, -6.71, 22.16], [-12.97, -7.61, 22.95], [-5.27, -3.05, 22.82], [-14.53, -8.48, 23.64], [-2.78, -1.38, 23.79], [-13.43, -6.04, 23.85], [-11.55, -4.3, 23.89], [-3.73, -3.38, 23.89], [-11.06, -1.67, 24.04], [-10.41, -6.21, 24.17], [-11.78, -8.15, 24.48], [-10.49, -0.14, 24.78], [-2.82, -4.58, 24.94], [-4.03, -1.05, 25.69], [-5.22, -3.02, 25.85], [-4.39, -5.06, 25.8], [-2.1, -3.57, 26.19], [-12.91, -8.51, 37.99], [-8.9, -0.58, 35.56], [-7.3, -1.05, 33.18], [-12.9, -8.51, 30.75], [-8.89, -0.59, 28.32], [-12.11, -5.71, 37.99], [-13.31, -6.88, 35.56], [-11.71, -7.34, 33.18], [-12.1, -5.72, 30.74], [-13.28, -6.93, 28.3], [-11.31, -2.91, 37.99], [-12.51, -4.08, 35.56], [-10.91, -4.55, 33.18], [-11.34, -2.91, 30.84], [-12.5, -4.11, 28.42], [-10.1, -7.81, 37.99], [-11.31, -8.98, 35.56], [-4.49, -0.35, 33.18], [-10.11, -7.83, 30.76], [-11.3, -8.98, 28.23], [-9.3, -5.01, 37.99], [-10.5, -6.18, 35.56], [-8.9, -6.64, 33.18], [-9.29, -5.09, 30.85], [-10.48, -6.25, 28.31], [-8.5, -2.21, 37.99], [-9.7, -3.38, 35.56], [-8.1, -3.85, 33.18], [-8.48, -2.18, 30.85], [-9.65, -3.42, 28.66], [-7.29, -7.11, 37.99], [-8.5, -8.28, 35.56], [-6.89, -8.74, 33.18], [-7.27, -7.14, 30.78], [-8.49, -8.29, 28.29], [-6.49, -4.31, 37.99], [-7.7, -5.48, 35.56], [-6.09, -5.95, 33.18], [-6.5, -4.34, 30.78], [-7.69, -5.56, 28.36], [-5.69, -1.51, 37.99], [-6.89, -2.68, 35.56], [-5.29, -3.15, 33.18], [-5.7, -1.51, 30.8], [-6.9, -2.69, 28.44], [-4.49, -6.41, 37.99], [-5.69, -7.58, 35.56], [-14.52, -8.04, 33.18], [-4.48, -6.44, 30.78], [-5.68, -7.61, 28.24], [-3.68, -3.61, 37.99], [-4.89, -4.78, 35.56], [-3.28, -5.25, 33.18], [-3.7, -3.64, 30.78], [-4.89, -4.88, 28.41], [-2.88, -0.81, 37.99], [-4.09, -1.98, 35.56], [-2.48, -2.45, 33.18], [-2.88, -0.8, 30.82], [-4.09, -1.95, 28.48], [-0.07, -0.11, 37.99], [-1.28, -1.28, 35.56], [-10.1, -1.75, 33.18], [-10.48, -0.11, 30.78], [-1.27, -1.24, 28.42]], "relaxed_positions_A": [[-8.27, -2.66, 6.81], [-6.08, -0.89, 7.03], [-5.16, -2.86, 7.03], [-6.2, -4.9, 7.04], [-10.38, -5.79, 8.12], [-7.61, -1.44, 7.9], [-9.06, -6.9, 8.38], [-10.44, -8.82, 8.71], [-9.81, -4.28, 8.89], [-6.66, -2.56, 8.99], [-9.31, -1.66, 8.98], [-7.45, -9.02, 9.02], [-7.63, -4.53, 8.92], [-6.35, -6.54, 9.23], [-7.9, -7.43, 9.91], [-10.37, -2.88, 10.05], [-9.38, -8.32, 10.71], [-7.89, -1.22, 10.9], [-8.29, -5.84, 10.87], [-6.26, -4.09, 11.04], [-8.91, -3.22, 11.14], [-5.66, -1.46, 11.18], [-5.29, -6.11, 11.31], [-6.76, -8.05, 11.41], [-10.45, -8.99, 12.13], [-7.82, -4.42, 12.08], [-8.94, -0.8, 12.88], [-10.38, -2.81, 13.03], [-10.03, -7.44, 13.14], [-6.7, -5.57, 13.19], [-9.31, -4.86, 13.22], [-7.42, -2.99, 13.27], [-7.77, -7.61, 13.38], [-6.33, -0.53, 13.53], [-7.82, -1.43, 14.28], [-10.43, -5.98, 14.28], [-9.31, -2.33, 15.03], [-7.87, -4.35, 15.18], [-8.22, -8.97, 15.29], [-6.33, -7.1, 15.33], [-8.94, -6.39, 15.37], [-5.61, -4.52, 15.42], [-5.26, -0.05, 15.53], [-6.7, -2.06, 15.68], [-10.43, -2.96, 16.43], [-7.82, -7.51, 16.43], [-8.94, -3.86, 17.17], [-10.38, -5.88, 17.33], [-10.03, -1.41, 17.44], [-6.7, -8.63, 17.48], [-9.31, -7.92, 17.52], [-7.42, -6.05, 17.57], [-7.77, -1.58, 17.68], [-6.33, -3.6, 17.83], [-7.82, -4.5, 18.58], [-10.43, -9.04, 18.58], [-9.31, -5.4, 19.32], [-7.87, -7.41, 19.48], [-8.22, -2.94, 19.58], [-6.33, -1.07, 19.63], [-8.94, -0.36, 19.67], [-5.61, -7.58, 19.72], [-5.26, -3.11, 19.83], [-6.7, -5.13, 19.98], [-10.43, -6.03, 20.73], [-7.83, -1.5, 20.78], [-8.93, -6.94, 21.48], [-10.39, -8.93, 21.58], [-10.06, -4.49, 21.72], [-6.71, -2.66, 21.74], [-9.37, -1.88, 21.81], [-7.41, -0.06, 21.97], [-7.79, -4.67, 21.94], [-6.31, -6.7, 22.11], [-7.76, -7.56, 22.93], [-10.49, -3.04, 22.84], [-9.27, -8.43, 23.64], [-7.97, -1.41, 24.03], [-8.15, -5.99, 23.86], [-6.35, -4.23, 23.91], [-8.99, -3.39, 23.84], [-5.74, -1.59, 23.95], [-5.23, -6.21, 24.13], [-6.59, -8.14, 24.42], [-5.19, -0.1, 24.78], [-7.99, -4.45, 24.93], [-9.41, -0.94, 25.88], [-10.44, -3.05, 25.94], [-9.46, -5.02, 25.84], [-7.44, -3.03, 25.89], [-3.06, -2.66, 6.81], [-0.86, -0.89, 7.03], [-10.37, -2.86, 7.03], [-11.41, -4.9, 7.04], [-5.17, -5.79, 8.12], [-2.4, -1.44, 7.9], [-14.28, -6.9, 8.38], [-5.22, -8.82, 8.71], [-4.59, -4.28, 8.89], [-11.87, -2.56, 8.99], [-4.1, -1.66, 8.98], [-12.66, -9.02, 9.02], [-12.84, -4.53, 8.92], [-11.56, -6.54, 9.23], [-13.11, -7.43, 9.91], [-5.15, -2.88, 10.05], [-14.59, -8.32, 10.71], [-2.68, -1.22, 10.9], [-13.5, -5.84, 10.87], [-11.48, -4.09, 11.04], [-3.69, -3.22, 11.14], [-10.87, -1.46, 11.18], [-10.5, -6.11, 11.31], [-11.98, -8.05, 11.41], [-5.24, -8.99, 12.13], [-2.61, -4.42, 12.08], [-3.73, -0.8, 12.88], [-5.16, -2.81, 13.03], [-4.82, -7.44, 13.14], [-11.92, -5.57, 13.19], [-4.1, -4.86, 13.22], [-2.21, -2.99, 13.27], [-12.99, -7.61, 13.38], [-1.12, -0.53, 13.53], [-2.61, -1.43, 14.28], [-5.21, -5.98, 14.28], [-4.1, -2.33, 15.03], [-2.66, -4.35, 15.18], [-13.43, -8.97, 15.29], [-11.55, -7.1, 15.33], [-3.73, -6.39, 15.37], [-10.83, -4.52, 15.42], [-0.05, -0.05, 15.53], [-1.49, -2.06, 15.68], [-5.21, -2.96, 16.43], [-13.04, -7.51, 16.43], [-3.73, -3.86, 17.17], [-5.16, -5.88, 17.33], [-4.82, -1.41, 17.44], [-11.92, -8.63, 17.48], [-14.53, -7.92, 17.52], [-12.64, -6.05, 17.57], [-2.56, -1.58, 17.68], [-11.55, -3.6, 17.83], [-2.61, -4.5, 18.58], [-5.21, -9.04, 18.58], [-4.1, -5.4, 19.32], [-13.09, -7.41, 19.48], [-3.0, -2.94, 19.58], [-1.12, -1.07, 19.63], [-3.73, -0.36, 19.67], [-10.83, -7.58, 19.72], [-10.48, -3.11, 19.83], [-11.92, -5.13, 19.98], [-5.21, -6.03, 20.73], [-2.61, -1.49, 20.75], [-14.14, -6.95, 21.49], [-5.14, -8.92, 21.58], [-4.81, -4.49, 21.73], [-1.52, -2.65, 21.76], [-4.13, -1.87, 21.82], [-2.19, -0.05, 21.94], [-12.98, -4.7, 21.97], [-11.52, -6.71, 22.14], [-12.97, -7.59, 22.97], [-5.27, -3.04, 22.84], [-14.49, -8.46, 23.68], [-2.76, -1.38, 23.85], [-13.39, -6.02, 23.89], [-11.57, -4.23, 23.93], [-3.76, -3.4, 23.9], [-10.98, -1.62, 24.01], [-10.4, -6.18, 24.15], [-11.77, -8.14, 24.47], [-10.46, -0.1, 24.8], [-2.82, -4.55, 24.97], [-4.08, -1.01, 25.76], [-5.22, -3.01, 25.89], [-4.37, -5.06, 25.84], [-2.16, -3.44, 26.18], [-13.02, -8.48, 38.01], [-9.01, -0.56, 35.57], [-7.41, -1.03, 33.19], [-12.94, -8.5, 30.79], [-8.9, -0.58, 28.34], [-12.22, -5.68, 38.01], [-13.42, -6.85, 35.57], [-11.82, -7.32, 33.19], [-12.14, -5.7, 30.78], [-13.29, -6.93, 28.35], [-11.42, -2.89, 38.01], [-12.62, -4.06, 35.57], [-11.02, -4.52, 33.19], [-11.39, -2.9, 30.88], [-12.51, -4.1, 28.45], [-10.21, -7.78, 38.01], [-11.42, -8.95, 35.57], [-4.6, -0.33, 33.19], [-10.14, -7.82, 30.8], [-11.3, -8.97, 28.32], [-9.41, -4.98, 38.01], [-10.62, -6.15, 35.57], [-9.01, -6.62, 33.19], [-9.32, -5.08, 30.88], [-10.5, -6.24, 28.36], [-8.61, -2.19, 38.01], [-9.81, -3.36, 35.57], [-8.21, -3.82, 33.19], [-8.52, -2.16, 30.88], [-9.67, -3.42, 28.71], [-7.41, -7.08, 38.01], [-8.61, -8.25, 35.57], [-7.01, -8.72, 33.19], [-7.3, -7.13, 30.82], [-8.48, -8.27, 28.35], [-6.6, -4.28, 38.01], [-7.81, -5.46, 35.57], [-6.2, -5.92, 33.19], [-6.54, -4.33, 30.83], [-7.68, -5.53, 28.41], [-5.8, -1.49, 38.01], [-7.01, -2.66, 35.57], [-5.4, -3.12, 33.19], [-5.74, -1.49, 30.85], [-6.9, -2.68, 28.48], [-4.6, -6.38, 38.01], [-5.8, -7.55, 35.57], [-14.63, -8.02, 33.19], [-4.51, -6.44, 30.82], [-5.7, -7.6, 28.31], [-3.8, -3.59, 38.01], [-5.0, -4.76, 35.57], [-3.4, -5.22, 33.19], [-3.74, -3.63, 30.83], [-4.88, -4.86, 28.45], [-2.99, -0.79, 38.01], [-4.2, -1.96, 35.57], [-2.59, -2.42, 33.19], [-2.92, -0.77, 30.86], [-4.1, -1.94, 28.55], [-0.19, -0.09, 38.01], [-1.39, -1.26, 35.57], [-10.21, -1.72, 33.19], [-10.51, -0.1, 30.82], [-1.28, -1.25, 28.48]], "largest_force_eV_per_A": 0.019}, "notes_on_the_results": {"known_limit": "Against measurements of liquid metals on crystals with a gap, this method's works of separation did worse than predicting no change. They are those of ideal, clean faces, and can be many times the measured ones, above all on diamond, SiC and nitrides. Where our DFT code holds a lanthanide's 4f shell in the core, it uses pslibrary's PAW files with an added f projector. That projector was set by agreement with VASP, so a repeat in VASP isn't wholly independent. ", "warnings": ["GdAlO₃'s bare levels, and so the dipole, are those of its partly filled plane, and may be far from a real surface's. So may the line-up, where the crystals hardly bond."]}, "run_times": ["structure search with the learned potential PET-MAD and D3 (245 atoms): 714 s on 16 vCPUs (Intel Xeon).", "r²SCAN+rVV10 potentials and edges of a bulk crystal in our DFT code (20 atoms): 5 s on 16 vCPUs (AMD EPYC).", "HSE06 band edges of a bulk crystal in our DFT code (20 atoms): 28 s on 16 vCPUs (AMD EPYC).", "r²SCAN+rVV10 relaxation of a slab in our DFT code, 7 runs (180 to 245 atoms): 596 to 9,023 s each on 16 vCPUs (AMD EPYC, Intel Xeon).", "r²SCAN+rVV10 single point of a slab in our DFT code, 2 runs (245 atoms): 1,091 to 2,229 s each on 60 vCPUs (AMD EPYC, Intel Xeon).", "r²SCAN+rVV10 single point of a slab in our DFT code, 2 runs (180 atoms): 753 to 1,720 s each on 16 vCPUs (AMD EPYC, Intel Xeon).", "r²SCAN+rVV10 relaxation of a slab in our DFT code (65 atoms): 84 s on 16 vCPUs (AMD EPYC).", "r²SCAN+rVV10 single point of a slab in our DFT code (65 atoms): 171 s on 16 vCPUs (AMD EPYC)."]}